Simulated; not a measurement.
{"formula": "Sc7Fe2Se2", "space_group": "Imm2", "property": "Bader charges", "method": {"name": "r²SCAN, with Bader's analysis of the density", "program": "our DFT code", "known_error": "In our tests on over 100 crystals, our DFT code's and VASP's mean charges of an element differed by 0.01 e in the median, and by about 0.3 e at most, in perchlorates, where our DFT code's match a calculation with all the electrons."}, "notes": ["Sites are numbered by element in the order of the structure's list, and are given only where an element's atoms differ by 0.05 e or more.", "A Bader charge is not an oxidation state: in a salt it's usually smaller, and in an alloy it also counts how the atoms share the space.", "Our own script averages the atoms' charges, and gives any maximum of the density on a bond between two like atoms of a non-metal or metalloid to those atoms.", "Electrons between the atoms, as in an electride, count as an atom's unless the density has a maximum there.", "The remaining notes are on the crystal's structure and ground state.", "r²SCAN can give a metal moments that are too large, or that the real one lacks, and can choose the wrong order."], "structure": {"cell": {"a": 3.658, "b": 14.051, "c": 8.565}, "sites": [["Sc", "2a", 0, 0, 0], ["Sc", "4d", 0, 0.1275, 0.4063], ["Sc", "4d", 0, 0.3143, 0.627], ["Sc", "4d", 0, 0.3587, 0.2487], ["Fe", "4d", 0, 0.233, 0.9294], ["Se", "2a", 0, 0, 0.6567], ["Se", "2b", 0, 0.5, 0.7521]], "relaxed_in": "r²SCAN", "starting_structure": "a guess, made by putting other elements into a known structure and scaling its cell"}, "values": {"mean_charges_e": {"Sc": 1.27, "Fe": -2.81, "Se": -1.63}, "charges_of_unlike_sites_e": {"Sc1": 1.2, "Sc2": 1.35, "Sc3": 1.15, "Sc4": 1.34, "Se1": -1.59, "Se2": -1.67}, "mean_basin_volumes_Å3": {"Sc": 13.7, "Fe": 32.6, "Se": 29.5}}, "ground_state": {"method": "r²SCAN", "program": "our DFT code", "energy_above_hull_meV_per_atom": 35, "magnetic_order": "antiferromagnetic"}, "run_times": {"this_property": ["Our DFT code, r²SCAN single point with Bader charges (22 atoms, 216 k-points, spin-polarised): 5.6 min on 16 vCPUs (AMD EPYC)."]}}